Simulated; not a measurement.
{"series": "Wet etching by HF₂⁻, with 3 further water molecules: SiH(OH) in a ring of SiH₂", "what_changes": "the ring's size", "about": "These values are gathered from the members' own records, and the series may have further members that aren't given here. A pair of members is compared in the methods that have both. The methods disagree on it if two put it in opposite orders, each by more than any stated margin, and it's otherwise too close to tell if one is within that margin. Signs are counted likewise. A percentage is null where the mean size is within the margin. Agreement between methods doesn't show that they're right.", "quantities": [{"quantity": "the free-energy barrier at 25 °C, in kJ/mol, as the largest rise from the separate reactants, their complex or an intermediate", "methods_and_checks": ["Each cluster is a free molecule, whose name gives the bond that breaks after a dash, or as atoms 1 and 2 of its SMILES, and one step's rate isn't a film's etch rate. The functionals' values are def2-TZVPD single points by PySCF 2.15.1, in SMD water unless another continuum is named, on B3LYP-D4's structures, which a learned potential proposed, and with B3LYP-D4's vibrations. Any CCSD(T) is Psi4 1.11's DLPNO, with MP2's correction to the basis limit and ωB97M-V's solvation. The separate reactants are the cluster alone, and the etchant with its waters, each at 1 mol/L but for water, which is pure. Every method's barrier is along the path whose top is the lowest found by ωB97M-V, though it may start from a minimum beside that path, and every method's highest free energy is on that same path, which needn't be the lowest by the other methods. These calculations missed their check against measurements. ωB97M-V's barriers are 13 kJ/mol (17%) off on average for molecules in water, and order 49 of 53 clearly different pairs rightly, but its differences are about as far off as the measured ones are large. Against films' etch rates it's 27 kJ/mol (30%) off for Si, Ge and their compounds, and 44 (54%) too low for metals' oxides. It orders only 24 of 35 clear pairs of films rightly, and wrongly makes nitride faster than silica in dilute HF, and Ge slower than Si in H₂O₂."], "members": [{"member": "SiH(OH)–SiH₂ in the ring SiH(OH)(SiH₂)₃", "note": "Associative.", "ωB97M-V": 53.1, "PBE0-D3(BJ)": 56.8, "r²SCAN-D4": 46.1, "LC-ωPBE-D3(BJ)": 61.9, "CCSD(T)": 63.3, "ωB97M-V in C-PCM": 50.8}, {"member": "SiH(OH)–SiH₂ in the ring SiH(OH)(SiH₂)₄", "note": "Associative.", "ωB97M-V": 57.5, "PBE0-D3(BJ)": 60.9, "r²SCAN-D4": 55.4, "LC-ωPBE-D3(BJ)": 81.0, "ωB97M-V in C-PCM": 51.6}, {"member": "SiH(OH)–SiH₂ in the ring SiH(OH)(SiH₂)₅", "note": "Associative.", "ωB97M-V": 61.3, "PBE0-D3(BJ)": 64.6, "r²SCAN-D4": 58.4, "LC-ωPBE-D3(BJ)": 86.9, "ωB97M-V in C-PCM": 55.7}], "agreement": {"margin": 4.0, "all methods": {"on_each_member's_sign": {"agree": 3, "disagree": 0}, "on_each_pair's_order": {"agree": 1, "disagree": 0, "too_close_to_tell": 2}}, "PBE0-D3(BJ) against ωB97M-V": {"on_each_member's_sign": {"agree": 3, "disagree": 0}, "on_each_pair's_order": {"agree": 2, "disagree": 0, "too_close_to_tell": 1}, "mean_difference": 3.47, "mean_absolute_difference_as_percent_of_the_mean_size": 6.1, "mean_absolute_difference_in_changes_between_members_as_percent_of_their_mean_size": 4.9}, "r²SCAN-D4 against ωB97M-V": {"on_each_member's_sign": {"agree": 3, "disagree": 0}, "on_each_pair's_order": {"agree": 2, "disagree": 0, "too_close_to_tell": 1}, "mean_difference": -4.0, "mean_absolute_difference_as_percent_of_the_mean_size": 7.0, "mean_absolute_difference_in_changes_between_members_as_percent_of_their_mean_size": 59.8}, "LC-ωPBE-D3(BJ) against ωB97M-V": {"on_each_member's_sign": {"agree": 3, "disagree": 0}, "on_each_pair's_order": {"agree": 2, "disagree": 0, "too_close_to_tell": 1}, "mean_difference": 19.3, "mean_absolute_difference_as_percent_of_the_mean_size": 33.7, "mean_absolute_difference_in_changes_between_members_as_percent_of_their_mean_size": 204.9}, "ωB97M-V in C-PCM against ωB97M-V": {"on_each_member's_sign": {"agree": 3, "disagree": 0}, "on_each_pair's_order": {"agree": 1, "disagree": 0, "too_close_to_tell": 2}, "mean_difference": -4.6, "mean_absolute_difference_as_percent_of_the_mean_size": 8.0, "mean_absolute_difference_in_changes_between_members_as_percent_of_their_mean_size": 43.9}}}, {"quantity": "the path's highest free energy above the separate reactants at 25 °C, in kJ/mol", "methods_and_checks": ["Each cluster is a free molecule, whose name gives the bond that breaks after a dash, or as atoms 1 and 2 of its SMILES, and one step's rate isn't a film's etch rate. The functionals' values are def2-TZVPD single points by PySCF 2.15.1, in SMD water unless another continuum is named, on B3LYP-D4's structures, which a learned potential proposed, and with B3LYP-D4's vibrations. Any CCSD(T) is Psi4 1.11's DLPNO, with MP2's correction to the basis limit and ωB97M-V's solvation. The separate reactants are the cluster alone, and the etchant with its waters, each at 1 mol/L but for water, which is pure. Every method's barrier is along the path whose top is the lowest found by ωB97M-V, though it may start from a minimum beside that path, and every method's highest free energy is on that same path, which needn't be the lowest by the other methods. These calculations missed their check against measurements. ωB97M-V's barriers are 13 kJ/mol (17%) off on average for molecules in water, and order 49 of 53 clearly different pairs rightly, but its differences are about as far off as the measured ones are large. Against films' etch rates it's 27 kJ/mol (30%) off for Si, Ge and their compounds, and 44 (54%) too low for metals' oxides. It orders only 24 of 35 clear pairs of films rightly, and wrongly makes nitride faster than silica in dilute HF, and Ge slower than Si in H₂O₂."], "members": [{"member": "SiH(OH)–SiH₂ in the ring SiH(OH)(SiH₂)₃", "ωB97M-V": 53.1, "PBE0-D3(BJ)": 56.8, "r²SCAN-D4": 46.1, "LC-ωPBE-D3(BJ)": 61.9, "CCSD(T)": 63.3, "ωB97M-V in C-PCM": 50.8}, {"member": "SiH(OH)–SiH₂ in the ring SiH(OH)(SiH₂)₄", "ωB97M-V": 57.5, "PBE0-D3(BJ)": 60.9, "r²SCAN-D4": 55.4, "LC-ωPBE-D3(BJ)": 81.0, "ωB97M-V in C-PCM": 51.6}, {"member": "SiH(OH)–SiH₂ in the ring SiH(OH)(SiH₂)₅", "ωB97M-V": 61.3, "PBE0-D3(BJ)": 64.6, "r²SCAN-D4": 58.4, "LC-ωPBE-D3(BJ)": 86.9, "ωB97M-V in C-PCM": 55.7}], "agreement": {"margin": 4.0, "all methods": {"on_each_member's_sign": {"agree": 3, "disagree": 0}, "on_each_pair's_order": {"agree": 1, "disagree": 0, "too_close_to_tell": 2}}, "PBE0-D3(BJ) against ωB97M-V": {"on_each_member's_sign": {"agree": 3, "disagree": 0}, "on_each_pair's_order": {"agree": 2, "disagree": 0, "too_close_to_tell": 1}, "mean_difference": 3.47, "mean_absolute_difference_as_percent_of_the_mean_size": 6.1, "mean_absolute_difference_in_changes_between_members_as_percent_of_their_mean_size": 4.9}, "r²SCAN-D4 against ωB97M-V": {"on_each_member's_sign": {"agree": 3, "disagree": 0}, "on_each_pair's_order": {"agree": 2, "disagree": 0, "too_close_to_tell": 1}, "mean_difference": -4.0, "mean_absolute_difference_as_percent_of_the_mean_size": 7.0, "mean_absolute_difference_in_changes_between_members_as_percent_of_their_mean_size": 59.8}, "LC-ωPBE-D3(BJ) against ωB97M-V": {"on_each_member's_sign": {"agree": 3, "disagree": 0}, "on_each_pair's_order": {"agree": 2, "disagree": 0, "too_close_to_tell": 1}, "mean_difference": 19.3, "mean_absolute_difference_as_percent_of_the_mean_size": 33.7, "mean_absolute_difference_in_changes_between_members_as_percent_of_their_mean_size": 204.9}, "ωB97M-V in C-PCM against ωB97M-V": {"on_each_member's_sign": {"agree": 3, "disagree": 0}, "on_each_pair's_order": {"agree": 1, "disagree": 0, "too_close_to_tell": 2}, "mean_difference": -4.6, "mean_absolute_difference_as_percent_of_the_mean_size": 8.0, "mean_absolute_difference_in_changes_between_members_as_percent_of_their_mean_size": 43.9}}}]}